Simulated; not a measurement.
{"series": "Ti clusters on bare NiSi(010), in the setting Pnma, whose b is the shortest axis", "what_changes": "the number of atoms", "about": "These values are gathered from the members' own records, and the series may have further members that aren't given here. A pair of members is compared in the methods that have both. The methods disagree on it if two put it in opposite orders, each by more than any stated margin, and it's otherwise too close to tell if one is within that margin. Signs are counted likewise. A percentage is null where the mean size is within the margin. Agreement between methods doesn't show that they're right.", "quantities": [{"quantity": "energy per atom over the bulk metal, in eV", "methods_and_checks": ["Slab DFT in our DFT code, on the lowest flat and heaped clusters that a search with learned potentials and DFT found. Each semilocal method relaxed those, and any hybrid's or VASP's values are single points. A positive binding is a gain. One that breaks or much stretches a bond of the slab counts as reacted, and is used only where no other was found, or where most clusters react. A cluster is heaped if an atom sits on top of others, or stands over 1.2 Å above one and clearly further from the slab, so an upright one counts. Any other is called flat, and can be tilted, puckered or even three-dimensional. Either may be a saddle. This method missed our own marks against measurements. In r²SCAN+rVV10, dimers' binding on metals had a median error of 47% (0.09 eV; always guessing the measured median gives 34%), too strong in 6 of 14, with the right sign in 10 of 11 changes over 0.1 eV. Lone atoms' binding, nearly all on metals, had a median error of 26% (0.53 eV; always guessing the measured median gives 15%), too strong in 21 of 26, with the right sign in 48 of 62 changes over 0.1 eV. Whether the flat cluster of six is the lower gave the observed wetting in 50 of 59 pairs, and wrongly said 'wets' in 9 and 'does not wet' in 0, while guessing that metals alone are wetted gets 50. No nitride, silica or passivated face was among these. The search can miss a form's lowest cluster, and the slab, its mesh or a sheet's cell can be too small. A search of twice the effort from another seed, on 25 random pairs whose surface mostly stays intact, ended over 0.1 eV lower for 8 of 129 structures and as much higher for 1 (by at most 1.2 eV, or 11% of that one's binding against free atoms). It found 6 forms that the first hadn't, and missed 3. With a denser mesh (and a metal one layer thicker) or a wider sheet, the binding per atom of 12 clusters of four against free atoms moved by at most 0.09 eV (2%). Heaped less flat moved by at most 0.11 eV (10% of its mean size), but for one case whose new search missed the lowest heap, by 2.0 eV."], "members": [{"member": "2 atoms", "note": "In RPBE a structure is from another search. The surface reacts, and a lower structure may well have been missed.", "r²SCAN+rVV10": -0.92, "RPBE": -0.71}, {"member": "3 atoms", "note": "In RPBE a structure is from another search. The surface reacts, and a lower structure may well have been missed.", "r²SCAN+rVV10": -1.0, "RPBE": -0.74}], "agreement": {"margin": 0.04, "RPBE against r²SCAN+rVV10": {"on_each_member's_sign": {"agree": 2, "disagree": 0}, "on_each_pair's_order": {"agree": 0, "disagree": 0, "too_close_to_tell": 1}, "mean_difference": 0.235, "mean_absolute_difference_as_percent_of_the_mean_size": 24.5, "mean_absolute_difference_in_changes_between_members_as_percent_of_their_mean_size": 62.5}}}]}